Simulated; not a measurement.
{"reaction": "Hf(CH3O)(MeCp)2(CH3) + HOSiH2OSiH2OH → Hf(OSiH2OSiH2OH)(MeCp)2(CH3) + CH3OH", "site": "HOSiH2OSiH2OH stands for a pair of neighbouring silanols. The surface is silica.", "what": "Exchange. It breaks Hf–O and H–O, and makes Hf–O and H–O.", "abbreviations": {"MeCp": "methylcyclopentadienyl, C6H7"}, "about": "In area-selective deposition, unwanted growth often starts at a few sites or flaws of the surface that should stay bare. This is one first reaction at such a site, of a precursor, a fragment of one, an inhibitor, a co-reactant or a by-product. The second reactant is a small molecule that stands for one site of a surface, and its other groups only cap the bonds that would go on into the solid. It's free in the gas, so it lacks the solid's stiffness, crowding and neighbouring sites, and a cap that bends round and binds can set a value or a trend. Each molecule is taken as a monomer, though some dimerise, as many of Al's do. The entropies and rates are those of two free molecules, so they don't give a chance of sticking to a surface. The reaction was listed by rule, so the same pair may react faster in another way, and its molecules may never have been made. A complex may be held by a cap, and needn't be the lowest. Formulas show which atoms were joined at the start, and no multiple bonds.", "method": {"program": "PySCF 2.15.1, in Gaussian basis sets with density fitting. Elements beyond Kr have scalar-relativistic core potentials, and lighter ones no relativity.", "search": "The learned potential OrbMol-v2 searched each molecule's shapes, conformers and spins. It sought the path from random guesses with the bonds half made, and by drawing the free molecules together, and followed each saddle down on both sides. Isomers of one complex are taken to interconvert freely.", "structures": "The lowest few forms of each molecule and the lowest path's saddles were relaxed in ωB97X-D3(BJ), in def2-TZVP with def2-SVP on C and H. So were that path's intermediates, and the reactants' complex and the deepest one where the potential binds them by over 34 kJ/mol, in one whole spin. That functional also gave the harmonic vibrations (by finite differences), the dipoles, the Mayer bond orders and the Hirshfeld charges, whose free atoms are spherical, spin-restricted Hartree–Fock ones.", "energies": "Single points on those structures in def2-TZVPD, with no counterpoise correction. ωB97M-V is the main method, and each molecule has the spin that is lowest in it. Open shells are unrestricted, and so is a singlet saddle, pair's complex or molecule with a partly filled d shell, where ωB97X-D3(BJ) finds that lower. Those states were tested for stability only in that functional, from which the others start. The d⁰ molecules of Cr, Ru and Os were tested too, unless a doubt says otherwise, but are taken as open shells only where all four functionals prefer that by 8 kJ/mol or more, since exact exchange favours it. Other singlet molecules are restricted and untested. r²SCAN has no exact exchange, and usually puts barriers too low. Spin–orbit coupling is left out, but for the levels of free O, OH and halogen atoms, which are from separate first-order PBE0 runs in our DFT code.", "thermal_terms": "Ideal gases at 1 bar, of rigid rotors with unscaled harmonic vibrations, each in one conformer. The entropy of modes under about 100 cm⁻¹ is damped by Grimme's formula. All the methods share these terms.", "rates": "Transition-state theory from the free reactants over each saddle, with Eckart's tunnelling. That is in series with their meeting, as hard spheres 5 Å across, and with the products' parting, by detailed balance with such a meeting (or for a single product, with its falling apart at kT/h). They're forward rates, in the limit of high pressure, with any complex in a steady state. An error of 10 kJ/mol changes one eightfold at 300 °C. The shared entropies' error can be tenfold too, and isn't in the spread."}, "known_errors": ["Against measurements on small molecules, ωB97M-V missed three of our five marks. Its reaction enthalpies are off by 7 kJ/mol on average (8%) in 27 cases with no transition metal, which passed, and by 20 (24%) in 14 with one, which missed. Its 16 rates of abstraction are off threefold on average, which passed. Its 12 other rates are off twentyfold, and their changes between like cases by 106%, which missed. The worst are its only two of transition metals: Ti(NMe2)4 with NH3 is ten million times too slow, for no known reason, and Fe(CO)4 with H2, which changes spin, 20,000 times too fast. Its 20 activation energies are off by 7 kJ/mol (42%), which missed. In that order CCSD(T), which lacks that Ti case, is off by 6%, 16%, elevenfold, eightfold and 21%. Four more cases have no calculated rate. Nearly all the rates are of silanes and germanes, and none is of Mo, W, Ru, Rh or Ir, nor of an exchange between centres, a silylation, an addition to an oxo or a transfer of O.", "In 47 random cases with a rate, most of them small, a separate search from other random starts gave one over ten times higher in 1 (2%), by 300,000 times, and over ten times lower in 2.", "DFT refines only the potential's lowest saddle for a stage, unless that fails. ", "No site's model was checked against a measurement on a surface. So a small difference between two sites may be chance."], "molecules": {"Hf(CH3O)(MeCp)2(CH3)": {"spin": "singlet", "reacting_bonds": ["Hf–O 1.95 Å, order 1.03"], "charges_e": ["Hf +0.56"], "dipole_D": 1.67, "symmetry_number": 1}, "HOSiH2OSiH2OH": {"spin": "singlet", "reacting_bonds": ["H–O 0.97 Å, order 0.93"], "dipole_D": 2.44, "symmetry_number": 1}, "Hf(OSiH2OSiH2OH)(MeCp)2(CH3)": {"spin": "singlet", "reacting_bonds": ["Hf–O 1.98 Å, order 0.92"], "charges_e": ["Hf +0.58"], "dipole_D": 3.77, "symmetry_number": 1}, "CH3OH": {"spin": "singlet", "reacting_bonds": ["H–O 0.96 Å, order 0.98"], "dipole_D": 1.78, "symmetry_number": 1}}, "reaction_enthalpy_at_298_K_kJ_mol": {"ωB97M-V": -40.1, "PW6B95-D3(BJ)": -42.1, "PBE0-D3(BJ)": -41.1, "r²SCAN-D4": -35.6, "range": "6.5 kJ/mol, 16% of their mean size", "signs": "agree"}, "of_which_zero_point_kJ_mol": 2.9, "reaction_entropy_at_298_K_J_mol_K": -39.9, "ωB97M-V_reaction_free_energy_at_1_bar_kJ_mol": {"100 °C": -25.0, "200 °C": -20.6, "300 °C": -16.1, "400 °C": -11.5}, "paths": [{"whole_spin": "singlet", "tries": 224, "path": "The lowest found. A lower one may exist.", "stages": [{"saddle_between": "the reactants' complex and the products' complex, by descents on the potential, whose saddle is like this one", "imaginary_mode_cm-1": "436i", "enthalpy_over_the_free_reactants_at_298_K_kJ_mol": {"ωB97M-V": -28.1, "PW6B95-D3(BJ)": -28.3, "PBE0-D3(BJ)": -30.2, "r²SCAN-D4": -30.4, "range": "2.3 kJ/mol, 8% of their mean size", "signs": "agree"}, "of_which_zero_point_kJ_mol": 4.6, "entropy_at_298_K_J_mol_K": -245.3, "parting": ["Hf–O 2.24 Å, order 0.45", "H–O 1.16 Å, order 0.48"], "forming": ["Hf–O 2.37 Å, order 0.41", "H–O 1.23 Å, order 0.41"], "charge_on_the_first_reactants_atoms_e": 0.19, "structure_Å": "Hf 0.00 0.00 0.00; C -0.18 -2.25 -0.40; H 0.35 -2.88 0.33; H 0.24 -2.49 -1.39; H -1.23 -2.58 -0.39; C 2.21 2.45 1.38; H 1.92 2.21 2.41; H 1.57 3.25 1.01; H 3.24 2.84 1.41; C 2.14 1.24 0.49; C 2.34 -0.12 0.88; H 2.51 -0.48 1.90; C 2.32 -0.93 -0.28; H 2.45 -2.01 -0.30; C 2.09 -0.09 -1.39; H 2.01 -0.40 -2.43; C 2.01 1.24 -0.92; H 1.88 2.12 -1.55; C -3.23 1.52 0.58; H -2.95 2.57 0.39; H -4.13 1.52 1.23; H -3.52 1.08 -0.38; C -2.12 0.76 1.24; C -2.03 -0.64 1.39; H -2.74 -1.36 0.99; C -0.88 -0.95 2.15; H -0.55 -1.94 2.44; C -0.24 0.27 2.48; H 0.66 0.38 3.08; C -0.98 1.33 1.88; H -0.75 2.39 1.94; C -2.28 -0.88 -2.31; H -2.78 -0.41 -3.17; H -3.01 -0.99 -1.49; H -1.92 -1.88 -2.60; O -1.18 -0.08 -1.90; O 0.36 0.77 -4.07; H -0.14 0.32 -3.36; Si -0.08 2.30 -4.41; H 0.77 2.76 -5.54; H -1.53 2.36 -4.75; O 0.17 3.32 -3.14; Si -0.53 3.45 -1.67; H -1.82 4.17 -1.80; H 0.40 4.22 -0.79; O -0.79 1.98 -1.02; H -1.25 1.12 -1.64"}], "lowest_complexes_found": [{"what": "the products' complex", "enthalpy_over_the_free_reactants_at_298_K_kJ_mol": {"ωB97M-V": -83.5, "PW6B95-D3(BJ)": -81.5, "PBE0-D3(BJ)": -85.7, "r²SCAN-D4": -80.5, "range": "5.2 kJ/mol, 6% of their mean size", "signs": "agree"}, "entropy_at_298_K_J_mol_K": -209.4, "parting": ["Hf–O 3.96 Å, order 0.04", "H–O 1.89 Å, order 0.07"], "forming": ["Hf–O 2.01 Å, order 0.77", "H–O 0.98 Å, order 0.85"], "charge_on_the_first_reactants_atoms_e": 0.27}, {"what": "the reactants' complex", "enthalpy_over_the_free_reactants_at_298_K_kJ_mol": {"ωB97M-V": -58.4, "PW6B95-D3(BJ)": -54.1, "PBE0-D3(BJ)": -59.4, "r²SCAN-D4": -57.2, "range": "5.3 kJ/mol, 9% of their mean size", "signs": "agree"}, "entropy_at_298_K_J_mol_K": -209.5, "parting": ["Hf–O 2.04 Å, order 0.67", "H–O 0.98 Å, order 0.85"], "forming": ["Hf–O 3.97 Å, order 0.04", "H–O 1.79 Å, order 0.07"], "charge_on_the_first_reactants_atoms_e": 0.19}]}], "rates": {"°C": [100, 200, 300, 400], "log10_rate_constant_cm3_per_molecule_and_s": {"ωB97M-V": [-15.3, -15.9, -16.3, -16.6], "PW6B95-D3(BJ)": [-15.3, -15.9, -16.3, -16.6], "PBE0-D3(BJ)": [-15.0, -15.7, -16.2, -16.4], "r²SCAN-D4": [-15.0, -15.7, -16.1, -16.4], "range": [0.3, 0.2, 0.2, 0.2]}, "ωB97M-V_log10_chance_per_collision": [-5.7, -6.4, -6.8, -7.1], "ωB97M-V_limited_at_300_°C_by": "a saddle", "ωB97M-V_tunnelling_factor_at_the_highest_saddle": [1.0, 1.0, 1.0, 1.0]}, "doubts": ["Some of these results are doubtful; see the notes after them."], "notes_on_the_results": {"doubts": ["The proton passes straight from the first OH. ", "Its highest saddle lies below the free reactants in electronic energy, where transition-state theory overstates the rate. No barrier was sought on the way into the complex before it."]}, "run_times": ["search over shapes, conformers and spins, with the learned potential OrbMol-v2, 2 runs (36 to 41 atoms): 293 to 297 s each on 16 vCPUs (AMD EPYC, Intel Xeon).", "ωB97X-D3(BJ) relaxations and vibrations, and single points in four functionals, in PySCF (36 atoms): 8,254 s on 16 vCPUs (AMD EPYC).", "search over shapes, conformers and spins, with the learned potential OrbMol-v2, 2 runs (6 to 11 atoms): 12 to 36 s each on 4 vCPUs (AMD EPYC, Intel Xeon).", "ωB97X-D3(BJ) relaxations and vibrations, and single points in four functionals, in PySCF (11 atoms): 267 s on 8 vCPUs (AMD EPYC).", "ωB97X-D3(BJ) relaxations and vibrations, and single points in four functionals, in PySCF (41 atoms): 10,522 s on 32 vCPUs (AMD EPYC).", "ωB97X-D3(BJ) relaxations and vibrations, and single points in four functionals, in PySCF (6 atoms): 31 s on 4 vCPUs (AMD EPYC).", "search for a reaction's path, with the learned potential OrbMol-v2 (47 atoms): 2,094 s on 16 vCPUs (Intel Xeon).", "ωB97X-D3(BJ) saddle search and vibrations, and single points in four functionals, in PySCF (47 atoms): 20,173 s on 32 vCPUs (AMD EPYC).", "ωB97X-D3(BJ) relaxation of a complex, its vibrations, and single points in four functionals, in PySCF, 2 runs (47 atoms): 11,847 to 19,003 s each on 32 vCPUs (AMD EPYC).", "search for a reaction's path, with the learned potential OrbMol-v2 (47 atoms): 2,427 s on 32 vCPUs (AMD EPYC)."]}